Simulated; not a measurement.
{"property": "nucleation of a metal on a surface: a small cluster, flat against heaped", "metal": "Ta", "atoms": 2, "substrate": "hydroxylated α-Al₂O₃(0001), with 15.3 bridging OH per nm²", "series": ["Ta clusters on hydroxylated α-Al₂O₃(0001), with 15.3 bridging OH per nm², by the number of atoms", "Clusters of 2 atoms on hydroxylated α-Al₂O₃(0001), with 15.3 bridging OH per nm², by the metal", "Clusters of 2 Ta atoms, by the substrate"], "slab": "The slab was cut from the bulk crystal, with 4 Al–O₃–Al layers, of which the lowest is held. Each outer Al was replaced by three H. Its back is bare and relaxed. Its cell has 154 atoms.", "method": "Plane-wave PAW DFT, with a dipole correction, a 2×2 k-mesh and 0.03 eV of Gaussian smearing, from which the energies are extrapolated to none. r²SCAN+rVV10 (cutoff 570 eV) chose the structures. PBEsol (510 eV) and rev-vdW-DF2 (510 eV) relaxed those again wherever they give a value, with no wider search. All are on r²SCAN+rVV10's lattice. HSE06+D3(BJ) (510 eV) gives single points on r²SCAN+rVV10's structures. In the DFT code each final energy had a search for lower electronic states with collinear spins, which doesn't try every magnetic order. There is no spin–orbit, zero-point or thermal term, and no vibrations were calculated. The free atom is in each method's lowest state, which needn't be the real atom's.", "search": "The learned potentials PET-MAD-S v1.6.0 and PET-OMat-S v1.0.0 (with D3) and a third one relaxed 350 random, grown and altered starts, and any that split or came within 4.3 Å of its periodic image was dropped. r²SCAN+rVV10 at 450 eV on a 1×1 k-mesh shifted off Γ began to relax 19 of their low structures, and went on with 9, of which 4 had the full settings. A potential also chose some of the relaxations' steps, but every structure here ends on DFT's own forces (at most 0.06 eV/Å, or 0.08 in the other relaxed methods).", "definitions": "A cluster is heaped if an atom sits on top of others, or stands over 1.2 Å above one and clearly further from the slab, so an upright one counts. Any other is called flat, and can be tilted, puckered or even three-dimensional. Either may be a saddle. One under which a bond of the slab has parted counts apart, as reacted. Reactions, alloying and defects weren't searched for. But for their difference, the energies are of the lower of flat and heaped, and a positive binding is a gain.", "known_errors": "This method missed our own marks against measurements. In r²SCAN+rVV10, dimers' binding on metals had a median error of 47% (0.09 eV; always guessing the measured median gives 34%), too strong in 6 of 14, with the right sign in 10 of 11 changes over 0.1 eV. Lone atoms' binding, nearly all on metals, had a median error of 26% (0.53 eV; always guessing the measured median gives 15%), too strong in 21 of 26, with the right sign in 48 of 62 changes over 0.1 eV. Whether the flat cluster of six is the lower gave the observed wetting in 50 of 59 pairs, and wrongly said 'wets' in 9 and 'does not wet' in 0, while guessing that metals alone are wetted gets 50. No nitride, silica or passivated face was among these. A search of twice the effort from another seed, on 25 random pairs of this sort, ended over 0.1 eV lower for 8 of 129 structures and as much higher for 1 (by at most 1.2 eV, or 11% of that one's binding against free atoms). It found 6 forms that the first hadn't, and missed 3. With a denser mesh (and a metal one layer thicker) or a wider sheet, the binding per atom of 12 clusters of four against free atoms moved by at most 0.09 eV (2%). Heaped less flat moved by at most 0.11 eV (10% of its mean size), but for one case whose new search missed the lowest heap, by 2.0 eV.", "doubts": ["Some of these results are doubtful; see the notes after them."], "energies_eV": {"heaped less flat, for the whole cluster (positive if flat is lower)": {"r²SCAN+rVV10": 0.13, "rev-vdW-DF2": 0.36, "HSE06+D3(BJ)": 0.11}, "binding per atom, against lone adatoms": {"r²SCAN+rVV10": 1.67, "PBEsol": 2.14, "rev-vdW-DF2": 1.9, "HSE06+D3(BJ)": 1.45}, "binding of the last atom, against a lone adatom": {"r²SCAN+rVV10": 3.35, "PBEsol": 4.28, "rev-vdW-DF2": 3.8, "HSE06+D3(BJ)": 2.89}, "energy per atom over the bulk metal": {"r²SCAN+rVV10": 5.13, "PBEsol": 5.16, "rev-vdW-DF2": 4.89}, "binding per atom, against free atoms": {"r²SCAN+rVV10": 3.17, "PBEsol": 3.78, "rev-vdW-DF2": 3.36, "HSE06+D3(BJ)": 3.02}}, "agreement_on_the_sign": {"heaped less flat, for the whole cluster (positive if flat is lower)": "all 3 methods agree", "binding per atom, against lone adatoms": "all 4 methods agree"}, "changes_of_form": ["In PBEsol the heaped cluster reacted with the surface."], "reacted_over_the_lowest_intact_in_r²SCAN+rVV10_eV": -2.3, "structures_in_r²SCAN+rVV10": {"surface_cell_ang": [[12.58, 0.0], [-6.29, 10.89]], "flat": {"shape": "a line", "raised_atoms": 0, "distances_between_neighbours_ang": [2.25], "each_atom's_nearest_in_the_slab_ang": ["O 2.14", "O 2.19"], "heights_over_the_clean_slab's_highest_atom_but_H_ang": [2.16, 2.17], "largest_move_of_a_slab_atom_but_H_ang": 0.12, "bader_charge_e": 0.19, "atoms'_Hirshfeld_moments_muB": [0.4, 1.3], "moment_of_the_cell_muB": 2.0, "highest_filled_and_lowest_empty_level_on_the_mesh_from_the_vacuum_eV": [-3.44, -2.33], "binding_within_the_cluster_lifted_off_and_frozen_eV": 3.97, "binding_of_that_frozen_cluster_to_the_slab_eV": 2.37, "distance_to_its_periodic_image_ang": 10.4, "atoms_from_its_middle_ang": ["Ta 0.30 1.08 0.00", "Ta -0.30 -1.08 0.00"], "nearest_slab_atoms_ang": ["O 0.35 1.32 -2.13", "O -0.50 -1.24 -2.17", "H 1.03 2.03 -2.25", "H -1.29 -0.68 -2.35", "H -2.03 0.93 -1.29", "H 2.21 -0.52 -1.30", "H -1.23 3.08 -1.30", "H -1.23 -3.48 -1.29", "H -2.86 -1.16 -1.87", "H 3.38 1.50 -1.31", "O 2.21 -0.72 -2.25"]}, "heaped": {"shape": "a line", "raised_atoms": 1, "distances_between_neighbours_ang": [2.26], "each_atom's_nearest_in_the_slab_ang": ["H 2.10, O 2.23, O 2.25, O 2.26", "H 2.60"], "heights_over_the_clean_slab's_highest_atom_but_H_ang": [1.44, 3.38], "largest_move_of_a_slab_atom_but_H_ang": 0.19, "bader_charge_e": 0.27, "atoms'_Hirshfeld_moments_muB": [0.9, -1.1], "moment_of_the_cell_muB": 0.0, "highest_filled_and_lowest_empty_level_on_the_mesh_from_the_vacuum_eV": [-3.29, -2.02], "binding_within_the_cluster_lifted_off_and_frozen_eV": 3.97, "binding_of_that_frozen_cluster_to_the_slab_eV": 2.25, "distance_to_its_periodic_image_ang": 11.7, "atoms_from_its_middle_ang": ["Ta 0.47 0.34 -0.97", "Ta -0.47 -0.34 0.97"], "nearest_slab_atoms_ang": ["H -1.15 -0.89 -1.48", "O -0.82 -0.71 -2.45", "O 2.16 -0.27 -2.31", "O 0.16 2.11 -2.35", "H 0.09 2.74 -1.61", "H 2.73 -0.72 -1.68", "H -2.12 1.12 -1.53", "H 1.16 -2.36 -1.54", "O 2.75 2.40 -2.40"]}, "reacted": {"shape": "a line", "distances_between_neighbours_ang": [2.35], "each_atom's_nearest_in_the_slab_ang": ["H 1.88, O 2.11", "H 1.91, O 1.94"], "heights_over_the_clean_slab's_highest_atom_but_H_ang": [2.16, 1.88], "slab_bonds_parted": {"H–O": 1}, "largest_move_of_a_slab_atom_but_H_ang": 0.18, "bader_charge_e": 1.27, "atoms'_Hirshfeld_moments_muB": [0.0, 0.1], "moment_of_the_cell_muB": 0.0, "highest_filled_and_lowest_empty_level_on_the_mesh_from_the_vacuum_eV": [-3.53, -2.33], "distance_to_its_periodic_image_ang": 10.3, "atoms_from_its_middle_ang": ["Ta 0.36 1.11 0.14", "Ta -0.36 -1.11 -0.14"], "nearest_slab_atoms_ang": ["H -1.01 0.22 1.07", "O -0.36 -1.08 -2.08", "O 0.42 1.53 -1.93", "H 1.11 2.24 -2.04", "H -1.94 0.96 -1.20", "H 2.36 -0.43 -1.17", "H -2.52 -0.96 -2.07", "H -1.18 3.32 -1.16", "O -1.30 -3.44 -1.98", "O 1.24 -3.13 -2.03", "Al 0.76 -0.02 -2.97", "H 1.99 -2.51 -2.00", "O 2.30 -0.50 -2.14"]}}, "states_in_HSE06+D3(BJ)": {"flat": {"moment_of_the_cell_muB": 2.0, "highest_filled_and_lowest_empty_level_on_the_mesh_from_the_vacuum_eV": [-3.44, -2.19]}, "heaped": {"moment_of_the_cell_muB": 0.0, "highest_filled_and_lowest_empty_level_on_the_mesh_from_the_vacuum_eV": [-3.38, -1.69]}, "clean slab": {"band_edges_from_the_vacuum_on_a_3x3_mesh_through_Gamma_eV": [-6.32, -0.63]}, "D3's_part_of_heaped_less_flat_which_can_jump_with_coordination_eV": 0.07}, "lone_adatom": {"binding_against_the_free_atom_eV": {"r²SCAN+rVV10": 1.5, "PBEsol": 1.63, "rev-vdW-DF2": 1.46, "HSE06+D3(BJ)": 1.57}, "in_r²SCAN+rVV10": {"each_atom's_nearest_in_the_slab_ang": ["O 2.09"], "heights_over_the_clean_slab's_highest_atom_but_H_ang": [2.14], "largest_move_of_a_slab_atom_but_H_ang": 0.13, "bader_charge_e": 0.09, "atoms'_Hirshfeld_moments_muB": [2.8], "moment_of_the_cell_muB": 3.0, "highest_filled_and_lowest_empty_level_on_the_mesh_from_the_vacuum_eV": [-3.35, -2.15]}}, "free_atom's_unpaired_electrons": {"r²SCAN+rVV10": 3.0, "PBEsol": 3.0, "rev-vdW-DF2": 3.0, "HSE06+D3(BJ)": 3.0}, "bulk_metal_cohesive_energy_eV": {"r²SCAN+rVV10": 8.3, "PBEsol": 8.93, "rev-vdW-DF2": 8.26}, "clean_slab_in_r²SCAN+rVV10": {"band_edges_from_the_vacuum_on_a_3x3_mesh_through_Gamma_eV": [-5.57, -0.57]}, "notes_on_the_results": {"doubts": ["With 1 and 2 Ta a reacted structure lies lower in r²SCAN+rVV10, so the intact ones that the energies use are only metastable."]}, "run_times": ["relaxations with a learned potential, and not DFT, 6 runs (155 to 156 atoms): 1 to 9 s each on one shared H100.", "search for a cluster's structures on the learned potential PET-MAD-S v1.6.0, 2 runs (155 to 156 atoms): 582 to 1,114 s each on 8 vCPUs (AMD EPYC, Intel Xeon).", "search for a cluster's structures on the learned potential PET-OMat-S v1.0.0, 2 runs (155 to 156 atoms): 647 to 1,442 s each on 8 vCPUs (Intel Xeon).", "r²SCAN+rVV10 points of a first look at a cluster, in the DFT code, 11 runs (155 to 156 atoms): 330 to 562 s each on 8 vCPUs (AMD EPYC 9755, Intel Xeon).", "r²SCAN+rVV10 points of a first look at a cluster (first steps chosen on PET-MAD-S v1.6.0, corrected to them), in the DFT code, 11 runs (155 to 156 atoms): 209 to 848 s each on 8 vCPUs (AMD EPYC, AMD EPYC 9755, Intel Xeon).", "r²SCAN+rVV10 points of a first look at a cluster (first steps chosen on PET-OMat-S v1.0.0, corrected to them), in the DFT code, 7 runs (155 to 156 atoms): 488 to 965 s each on 8 vCPUs (AMD EPYC, AMD EPYC 9755, Intel Xeon).", "r²SCAN+rVV10 points that relax a cluster (first steps chosen on PET-MAD-S v1.6.0, corrected to them), in the DFT code, 6 runs (155 to 156 atoms): 173 to 1,123 s each on 8 vCPUs (AMD EPYC 9755, Intel Xeon).", "r²SCAN+rVV10 points that relax a cluster, in the DFT code, 4 runs (155 to 156 atoms): 139 to 930 s each on 8 vCPUs (AMD EPYC 9755, Intel Xeon).", "r²SCAN+rVV10 points that relax a cluster (first steps chosen on PET-OMat-S v1.0.0, corrected to them), in the DFT code, 4 runs (155 to 156 atoms): 598 to 3,822 s each on 8 vCPUs (AMD EPYC 9755, Intel Xeon).", "r²SCAN+rVV10 points that relax a cluster, with the search for lower states (first steps chosen on PET-MAD-S v1.6.0, corrected to them), in the DFT code, 4 runs (155 to 156 atoms): 423 to 4,282 s each on 16 vCPUs (AMD EPYC, Intel Xeon, Intel Xeon 6975P-C).", "r²SCAN+rVV10 points that relax a cluster, with the search for lower states, in the DFT code, 3 runs (155 to 156 atoms): 1,105 to 1,253 s each on 16 vCPUs (AMD EPYC, Intel Xeon).", "PBEsol points that relax a cluster, with the search for lower states (first steps chosen on PET-MAD-S v1.6.0, corrected to them), in the DFT code (156 atoms): 632 s on 16 vCPUs (Intel Xeon).", "rev-vdW-DF2 points that relax a cluster, with the search for lower states (first steps chosen on PET-MAD-S v1.6.0, corrected to them), in the DFT code (156 atoms): 360 s on 16 vCPUs (AMD EPYC).", "HSE06+D3(BJ) single point of a cluster on its slab, with the search for lower states, in the DFT code, 2 runs (156 atoms): 71 to 103 s each on one H100.", "r²SCAN+rVV10 single points of a cluster lifted off its slab, with the search for lower states, in the DFT code, 2 runs (2 atoms): 97 to 110 s each on 8 vCPUs (AMD EPYC, AMD EPYC 9755).", "PBEsol points that relax a cluster, with the search for lower states, in the DFT code, 3 runs (155 to 156 atoms): 290 to 2,718 s each on 16 vCPUs (AMD EPYC, Intel Xeon).", "rev-vdW-DF2 points that relax a cluster, with the search for lower states, in the DFT code, 2 runs (155 to 156 atoms): 465 to 1,414 s each on 16 vCPUs (AMD EPYC).", "r²SCAN+rVV10 relaxation of a clean slab (154 atoms): 156 s on 16 vCPUs (AMD EPYC).", "test of whether clusters break a slab's bonds, on the learned potential PET-MAD-S v1.6.0 (158 atoms): 582 s on 4 vCPUs (AMD EPYC).", "test of whether clusters break a slab's bonds, on the learned potential PET-OMat-S v1.0.0 (158 atoms): 743 s on 4 vCPUs (AMD EPYC).", "drawing of a cluster's random starts, 14 runs (155 to 160 atoms): 2 to 3 s each on 4 vCPUs (Intel Xeon).", "PBEsol relaxation of a clean slab, 2 runs (154 atoms): 37 to 89 s each on 16 vCPUs (AMD EPYC).", "rev-vdW-DF2 relaxation of a clean slab, 2 runs (154 atoms): 47 to 117 s each on 16 vCPUs (AMD EPYC).", "HSE06+D3(BJ) single point of a cluster on its slab, with the search for lower states, in the DFT code (155 atoms): 5,771 s on 32 vCPUs (AMD EPYC 9755).", "r²SCAN+rVV10 single point of a clean slab, with the search for lower states, in the DFT code (154 atoms): 119 s on 16 vCPUs (AMD EPYC).", "r²SCAN+rVV10 states of a free atom in the DFT code (1 atoms): 64 s on 8 vCPUs (AMD EPYC).", "r²SCAN+rVV10 relaxation of a bulk metal in the DFT code (1 atoms): 18 s on 8 vCPUs (AMD EPYC).", "r²SCAN+rVV10 single point of a clean slab, for its band edges, in the DFT code (154 atoms): 10 s on one H200.", "PBEsol single point of a clean slab, with the search for lower states, in the DFT code (154 atoms): 77 s on 16 vCPUs (AMD EPYC).", "PBEsol states of a free atom in the DFT code (1 atoms): 22 s on 8 vCPUs (AMD EPYC).", "PBEsol relaxation of a bulk metal in the DFT code (1 atoms): 12 s on 8 vCPUs (AMD EPYC).", "rev-vdW-DF2 single point of a clean slab, with the search for lower states, in the DFT code (154 atoms): 87 s on 16 vCPUs (AMD EPYC).", "rev-vdW-DF2 states of a free atom in the DFT code (1 atoms): 44 s on 8 vCPUs (AMD EPYC).", "rev-vdW-DF2 relaxation of a bulk metal in the DFT code (1 atoms): 13 s on 8 vCPUs (AMD EPYC).", "HSE06+D3(BJ) single point of a clean slab, with the search for lower states, in the DFT code (154 atoms): 43 s on one H200.", "HSE06+D3(BJ) states of a free atom in the DFT code (1 atoms): 63 s on 8 vCPUs (AMD EPYC).", "HSE06+D3(BJ) single point of a clean slab, for its band edges, in the DFT code (154 atoms): 13 s on one H100."]}